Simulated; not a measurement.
{"series": "Ordered monolayers: R = phenyl; bare Au(111); 3.92 molecules per nm²", "what_changes": "the head", "about": "These values are gathered from the members' own records, and the series may have further members that aren't given here. A pair of members is compared in the methods that have both. The methods disagree on it if two put it in opposite orders, each by more than any stated margin, and it's otherwise too close to tell if one is within that margin. Signs are counted likewise. A percentage is null where the mean size is within the margin. Agreement between methods doesn't show that they're right.", "quantities": [{"quantity": "the energy of the equation, per molecule, in eV", "methods_and_checks": ["Plane-wave PAW DFT in VASP 6.6.1, at 0 K with no vibrations. rev-vdW-DF2 relaxed the structures, and r²SCAN+rVV10, optB88-vdW and BEEF-vdW are single points on those. These calculations missed our marks against measured monolayers, as their changes of work function are off by 69 to 87%, mostly too negative, and their energies are unchecked. A second, harder search of 55 random layers found a packing over 0.1 eV lower for 3 of them, by up to 0.3 eV (16%). It moved their changes of work function, which depend strongly on the packing, by about 0.14 eV (12%) on average, and by up to 1.6 eV."], "members": [{"member": "R–COOH → RCOO* + ½ H₂", "rev-vdW-DF2": 0.0, "r²SCAN+rVV10": -0.11, "optB88-vdW": -0.17, "BEEF-vdW": 0.35}, {"member": "R–C≡CH → RCC* + ½ H₂", "rev-vdW-DF2": -0.2, "r²SCAN+rVV10": -0.3, "optB88-vdW": -0.24, "BEEF-vdW": 0.34}, {"member": "R–NH₂ → RNH₂*", "note": "Not every molecule has a bond to the face, going by distances.", "rev-vdW-DF2": -0.91, "r²SCAN+rVV10": -1.02, "optB88-vdW": -1.07, "BEEF-vdW": -0.55}, {"member": "R–OH → RO* + ½ H₂", "rev-vdW-DF2": 0.42, "r²SCAN+rVV10": 0.37, "optB88-vdW": 0.26, "BEEF-vdW": 0.81}, {"member": "R–PO(OH)₂ → RPO₃* + H₂", "rev-vdW-DF2": 0.87, "r²SCAN+rVV10": 0.79, "optB88-vdW": 0.69, "BEEF-vdW": 1.44}, {"member": "R–PO(OH)₂ → RPO₃H* + ½ H₂", "rev-vdW-DF2": -0.73, "r²SCAN+rVV10": -0.91, "optB88-vdW": -0.94, "BEEF-vdW": -0.19}, {"member": "R–SO₃H → RSO₃* + ½ H₂", "rev-vdW-DF2": -0.4, "r²SCAN+rVV10": -0.6, "optB88-vdW": -0.61, "BEEF-vdW": -0.03}], "agreement": {"margin": 0.1, "all methods": {"on_each_member's_sign": {"agree": 4, "disagree": 2, "too_close_to_tell": 1}, "on_each_pair's_order": {"agree": 20, "disagree": 0, "too_close_to_tell": 1}}, "r²SCAN+rVV10 against rev-vdW-DF2": {"on_each_member's_sign": {"agree": 6, "disagree": 0, "too_close_to_tell": 1}, "on_each_pair's_order": {"agree": 21, "disagree": 0}, "mean_difference": -0.119, "mean_absolute_difference_as_percent_of_the_mean_size": 23.5, "mean_absolute_difference_in_changes_between_members_as_percent_of_their_mean_size": 8.2}, "optB88-vdW against rev-vdW-DF2": {"on_each_member's_sign": {"agree": 6, "disagree": 0, "too_close_to_tell": 1}, "on_each_pair's_order": {"agree": 20, "disagree": 0, "too_close_to_tell": 1}, "mean_difference": -0.161, "mean_absolute_difference_as_percent_of_the_mean_size": 32.0, "mean_absolute_difference_in_changes_between_members_as_percent_of_their_mean_size": 7.8}, "BEEF-vdW against rev-vdW-DF2": {"on_each_member's_sign": {"agree": 4, "disagree": 1, "too_close_to_tell": 2}, "on_each_pair's_order": {"agree": 20, "disagree": 0, "too_close_to_tell": 1}, "mean_difference": 0.446, "mean_absolute_difference_as_percent_of_the_mean_size": 88.4, "mean_absolute_difference_in_changes_between_members_as_percent_of_their_mean_size": 14.8}}}, {"quantity": "the change of work function, in eV", "methods_and_checks": ["Plane-wave PAW DFT in VASP 6.6.1, at 0 K with no vibrations. rev-vdW-DF2 relaxed the structures, and r²SCAN+rVV10, optB88-vdW and BEEF-vdW are single points on those. These calculations missed our marks against measured monolayers, as their changes of work function are off by 69 to 87%, mostly too negative, and their energies are unchecked. A second, harder search of 55 random layers found a packing over 0.1 eV lower for 3 of them, by up to 0.3 eV (16%). It moved their changes of work function, which depend strongly on the packing, by about 0.14 eV (12%) on average, and by up to 1.6 eV."], "members": [{"member": "R–COOH → RCOO* + ½ H₂", "rev-vdW-DF2": -1.03, "r²SCAN+rVV10": -0.91, "optB88-vdW": -0.99, "BEEF-vdW": -0.79}, {"member": "R–C≡CH → RCC* + ½ H₂", "rev-vdW-DF2": -1.8, "r²SCAN+rVV10": -1.77, "optB88-vdW": -1.75, "BEEF-vdW": -1.62}, {"member": "R–NH₂ → RNH₂*", "note": "Not every molecule has a bond to the face, going by distances.", "rev-vdW-DF2": -1.36, "r²SCAN+rVV10": -1.33, "optB88-vdW": -1.34, "BEEF-vdW": -1.24}, {"member": "R–OH → RO* + ½ H₂", "rev-vdW-DF2": -0.64, "r²SCAN+rVV10": -0.46, "optB88-vdW": -0.58, "BEEF-vdW": -0.4}, {"member": "R–PO(OH)₂ → RPO₃* + H₂", "rev-vdW-DF2": -0.2, "r²SCAN+rVV10": 0.05, "optB88-vdW": -0.17, "BEEF-vdW": 0.1}, {"member": "R–PO(OH)₂ → RPO₃H* + ½ H₂", "rev-vdW-DF2": -1.19, "r²SCAN+rVV10": -1.05, "optB88-vdW": -1.13, "BEEF-vdW": -0.94}, {"member": "R–SO₃H → RSO₃* + ½ H₂", "rev-vdW-DF2": -1.54, "r²SCAN+rVV10": -1.42, "optB88-vdW": -1.52, "BEEF-vdW": -1.29}], "agreement": {"margin": 0.3, "all methods": {"on_each_member's_sign": {"agree": 6, "disagree": 0, "too_close_to_tell": 1}, "on_each_pair's_order": {"agree": 17, "disagree": 0, "too_close_to_tell": 4}}, "r²SCAN+rVV10 against rev-vdW-DF2": {"on_each_member's_sign": {"agree": 6, "disagree": 0, "too_close_to_tell": 1}, "on_each_pair's_order": {"agree": 17, "disagree": 0, "too_close_to_tell": 4}, "mean_difference": 0.124, "mean_absolute_difference_as_percent_of_the_mean_size": 11.2, "mean_absolute_difference_in_changes_between_members_as_percent_of_their_mean_size": 14.1}, "optB88-vdW against rev-vdW-DF2": {"on_each_member's_sign": {"agree": 6, "disagree": 0, "too_close_to_tell": 1}, "on_each_pair's_order": {"agree": 17, "disagree": 0, "too_close_to_tell": 4}, "mean_difference": 0.04, "mean_absolute_difference_as_percent_of_the_mean_size": 3.6, "mean_absolute_difference_in_changes_between_members_as_percent_of_their_mean_size": 3.2}, "BEEF-vdW against rev-vdW-DF2": {"on_each_member's_sign": {"agree": 6, "disagree": 0, "too_close_to_tell": 1}, "on_each_pair's_order": {"agree": 17, "disagree": 0, "too_close_to_tell": 4}, "mean_difference": 0.226, "mean_absolute_difference_as_percent_of_the_mean_size": 20.4, "mean_absolute_difference_in_changes_between_members_as_percent_of_their_mean_size": 10.0}}}]}